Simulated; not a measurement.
{"material": "amorphous Ge₂₆Si₆S₃₇.₄Se₃₀.₆", "family": "chalcogenide glasses", "design": {"Ge": 26, "As": 0, "Sb": 0, "Si": 6, "Ga": 0, "chalcogens": {"S": 55, "Se": 45}}, "nominal_atomic_percent": {"Ge": 26, "Si": 6, "S": 37.4, "Se": 30.6}, "method": "One small cell of this glass, which a learned potential quenched from the melt. r²SCAN-D3 in the DFT code relaxed the atoms without spin, in a cell whose volume the potential had set, and HSE06 was run on the result. A gap lies between a cell's highest filled and lowest empty levels at Γ. The gap without tail states leaves about four orbitals per hundred atoms out of each band. The formation energy is from the elements' crystals, with no correction. The quench is many orders of magnitude faster than any real melt's, and the glass has no hydrogen or pores, so a deposited film may be denser or lighter. This composition may crystallise or unmix when it is really melted. In tests r²SCAN-D3 lowered the potential's resting cells by 20 to 75 meV/atom, so the potential's structures are approximate.", "check_against_measurements": "None of these values has been checked against measurements.", "atoms_in_the_cell": {"Ge": 21, "S": 30, "Se": 25, "Si": 5}, "shows_crystalline_order": false, "formation_energy_ev_per_atom": -0.284, "r2scan_gap_ev": 1.422, "r2scan_gap_without_tail_states_ev": 2.253, "hse06_gap_ev": 1.957, "hse06_gap_without_tail_states_ev": 2.906, "relaxation": {"converged": true, "steps": 12, "energy_change_ev": -1.235, "largest_force_left_ev_per_angstrom": 0.05}, "structure_from_the_learned_potential": {"cubic_cell_side_angstrom": 13.719, "positions_angstrom": {"Ge": [[5.125, 2.589, 12.24], [1.877, 6.946, 10.717], [7.035, 11.615, 13.378], [6.512, 5.531, 4.723], [9.924, 7.068, 11.162], [2.188, 13.612, 1.732], [4.296, 2.511, 3.733], [13.261, 2.091, 0.268], [7.939, 1.571, 0.21], [12.775, 5.203, 12.346], [7.522, 0.756, 10.729], [1.156, 8.118, 4.871], [4.475, 6.253, 12.695], [10.631, 9.507, 9.752], [6.978, 8.677, 12.773], [2.557, 8.317, 7.587], [8.601, 11.137, 5.824], [12.657, 12.388, 3.033], [10.134, 5.869, 3.653], [4.922, 8.537, 4.824], [9.897, 12.772, 8.799]], "S": [[0.206, 3.291, 12.228], [8.439, 13.261, 12.46], [5.651, 4.196, 3.104], [5.826, 10.409, 11.916], [3.316, 0.047, 7.711], [8.837, 11.16, 3.603], [3.13, 5.384, 9.714], [8.572, 0.211, 2.024], [9.172, 1.093, 9.32], [13.679, 3.125, 2.208], [8.397, 9.92, 0.244], [2.402, 7.089, 12.864], [11.528, 0.516, 3.589], [4.339, 4.216, 13.554], [6.521, 11.16, 6.636], [3.107, 1.943, 1.923], [7.018, 2.935, 11.108], [5.568, 2.375, 7.956], [1.914, 9.896, 6.193], [6.699, 7.593, 3.892], [5.681, 7.483, 0.417], [10.973, 8.894, 11.89], [11.605, 12.148, 1.074], [7.692, 7.176, 11.297], [11.041, 1.692, 0.093], [5.862, 13.185, 10.011], [1.099, 12.818, 3.51], [5.639, 1.045, 13.718], [10.28, 4.437, 1.928], [10.245, 7.452, 8.974]], "Se": [[4.99, 7.862, 7.198], [10.437, 4.921, 12.001], [12.398, 10.378, 4.287], [12.519, 10.465, 8.716], [12.109, 12.582, 9.656], [1.351, 6.492, 6.756], [8.753, 4.951, 5.347], [2.307, 9.08, 9.792], [9.859, 7.968, 2.51], [9.91, 12.996, 6.459], [5.285, 10.902, 4.824], [3.56, 11.822, 0.89], [8.682, 10.863, 9.518], [13.205, 6.358, 0.673], [0.736, 0.097, 13.598], [5.269, 5.483, 6.747], [3.329, 1.85, 10.869], [2.861, 2.988, 5.541], [12.419, 5.693, 4.265], [5.101, 6.162, 10.403], [13.358, 6.361, 10.342], [3.173, 7.689, 3.498], [5.404, 0.658, 4.689], [5.755, 12.165, 1.645], [9.651, 9.042, 6.201]], "Si": [[12.369, 4.812, 2.145], [4.562, 0.948, 9.19], [4.286, 1.494, 6.502], [10.242, 9.599, 4.053], [10.65, 0.268, 1.656]]}}, "structure_relaxed_by_dft": {"cubic_cell_side_angstrom": 13.719, "positions_angstrom": {"Ge": [[5.136, 2.44, 12.232], [2.21, 7.006, 10.903], [6.975, 11.61, 13.349], [6.235, 5.581, 4.619], [10.107, 7.28, 11.114], [2.204, 13.529, 1.819], [4.308, 2.482, 3.737], [13.287, 2.166, 0.389], [7.92, 1.604, 0.161], [12.841, 5.404, 12.553], [7.584, 0.644, 10.653], [0.805, 8.248, 5.094], [4.866, 6.148, 12.642], [10.91, 9.575, 9.629], [7.126, 8.733, 12.694], [2.432, 8.401, 7.681], [8.412, 11.018, 5.828], [12.49, 12.259, 2.959], [9.95, 5.795, 3.689], [4.631, 8.567, 4.67], [9.957, 12.791, 8.608]], "S": [[0.099, 3.412, 12.341], [8.424, 13.222, 12.425], [5.477, 4.234, 2.956], [5.714, 10.34, 12.003], [3.387, 13.701, 7.708], [8.543, 10.996, 3.592], [3.306, 5.334, 9.91], [8.544, 0.348, 2.03], [9.364, 1.074, 9.437], [13.624, 3.144, 2.361], [8.504, 10.029, 0.126], [2.95, 7.273, 12.971], [11.616, 0.506, 3.533], [4.437, 4.141, 13.477], [6.276, 11.096, 6.589], [3.002, 1.9, 2.019], [6.98, 2.775, 10.987], [5.609, 2.367, 8.003], [1.804, 10.016, 6.388], [6.459, 7.624, 3.792], [6.338, 7.113, 0.284], [11.171, 9.101, 11.82], [11.434, 12.115, 1.008], [7.909, 7.741, 10.852], [11.107, 1.733, 0.121], [6.015, 13.068, 9.807], [1.008, 12.325, 3.31], [5.646, 0.963, 0.046], [10.191, 4.34, 1.994], [10.616, 7.468, 8.939]], "Se": [[4.938, 7.872, 7.035], [10.481, 5.192, 12.086], [12.152, 10.317, 4.257], [12.674, 10.603, 8.472], [12.216, 12.738, 9.32], [1.21, 6.577, 7.065], [8.457, 5.012, 5.357], [2.693, 9.099, 9.904], [9.718, 7.825, 2.478], [9.656, 12.969, 6.29], [5.003, 10.933, 4.81], [3.623, 11.595, 1.421], [8.871, 10.86, 9.42], [13.119, 6.443, 0.937], [0.895, 0.257, 13.612], [4.651, 5.593, 6.427], [3.36, 1.665, 10.863], [2.926, 2.969, 5.598], [12.21, 5.588, 4.444], [5.371, 6.077, 10.324], [13.636, 6.541, 10.635], [2.794, 7.806, 3.548], [5.586, 0.759, 4.727], [5.876, 11.996, 1.745], [9.47, 8.91, 6.154]], "Si": [[12.268, 4.783, 2.298], [4.649, 0.875, 9.18], [4.368, 1.468, 6.524], [9.994, 9.493, 4.01], [10.623, 0.289, 1.662]]}}, "run_times": ["a learned potential's quench at 0.5 K/ps in LAMMPS, 4 melts to a run, 4 runs (399 to 401 atoms): 4,476 to 5,043 s each on 4 vCPUs (Intel Xeon).", "a learned potential's quench of 6 small cells in LAMMPS (81 atoms): 229 s on 4 vCPUs (AMD EPYC).", "r²SCAN-D3 relaxation, 6 runs (79 to 82 atoms): 95 to 270 s each on 16 vCPUs (AMD EPYC).", "r²SCAN-D3 single point, 6 runs (79 to 82 atoms): 13 to 20 s each on 16 vCPUs (AMD EPYC).", "HSE06 single point, 6 runs (79 to 82 atoms): 21 to 45 s each on 16 vCPUs (AMD EPYC)."]}